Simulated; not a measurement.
{"reaction": "Mo(MeCp)(CO)(NO) + Si(NH2)(OSiH3)3 → MoH(NHSi(OSiH3)3)(MeCp)(CO)(NO)", "site": "Si(NH2)(OSiH3)3 stands for an amino group on oxide. The surface is silicon oxynitride.", "fragment": "Mo(MeCp)(CO)(NO) is a fragment of the precursor Mo(MeCp)(CO)2(NO), and the cost of making it is left out.", "what": "Oxidative addition. It breaks H–N, and makes Mo–H and Mo–N.", "abbreviations": {"MeCp": "methylcyclopentadienyl, C6H7"}, "about": "In area-selective deposition, unwanted growth often starts at a few sites or flaws of the surface that should stay bare. This is one first reaction at such a site, of a precursor, a fragment of one, an inhibitor, a co-reactant or a by-product. The second reactant is a small molecule that stands for one site of a surface, and its other groups only cap the bonds that would go on into the solid. It's free in the gas, so it lacks the solid's stiffness, crowding and neighbouring sites, and a cap that bends round and binds can set a value or a trend. Each molecule is taken as a monomer, though some dimerise, as many of Al's do. The entropies and rates are those of two free molecules, so they don't give a chance of sticking to a surface. The reaction was listed by rule, so the same pair may react faster in another way, and its molecules may never have been made. A complex may be held by a cap, and needn't be the lowest. Formulas show which atoms were joined at the start, and no multiple bonds.", "method": {"program": "PySCF 2.15.1, in Gaussian basis sets with density fitting. Elements beyond Kr have scalar-relativistic core potentials, and lighter ones no relativity.", "search": "The learned potential OrbMol-v2 searched each molecule's shapes, conformers and spins. It sought the path from random guesses with the bonds half made, and by drawing the free molecules together, and followed each saddle down on both sides. Isomers of one complex are taken to interconvert freely.", "structures": "The lowest few forms of each molecule and the lowest path's saddles were relaxed in ωB97X-D3(BJ), in def2-TZVP with def2-SVP on C and H. So were that path's intermediates, and the reactants' complex and the deepest one where the potential binds them by over 34 kJ/mol, in one whole spin. That functional also gave the harmonic vibrations (by finite differences), the dipoles, the Mayer bond orders and the Hirshfeld charges, whose free atoms are spherical, spin-restricted Hartree–Fock ones.", "energies": "Single points on those structures in def2-TZVPD, with no counterpoise correction. ωB97M-V is the main method, and each molecule has the spin that is lowest in it. Open shells are unrestricted, and so is a singlet saddle, pair's complex or molecule with a partly filled d shell, where ωB97X-D3(BJ) finds that lower. Those states were tested for stability only in that functional, from which the others start. The d⁰ molecules of Cr, Ru and Os were tested too, unless a doubt says otherwise, but are taken as open shells only where all four functionals prefer that by 8 kJ/mol or more, since exact exchange favours it. Other singlet molecules are restricted and untested. r²SCAN has no exact exchange, and usually puts barriers too low. Spin–orbit coupling is left out, but for the levels of free O, OH and halogen atoms, which are from separate first-order PBE0 runs in our DFT code.", "thermal_terms": "Ideal gases at 1 bar, of rigid rotors with unscaled harmonic vibrations, each in one conformer. The entropy of modes under about 100 cm⁻¹ is damped by Grimme's formula. All the methods share these terms.", "rates": "Transition-state theory from the free reactants over each saddle, with Eckart's tunnelling. That is in series with their meeting, as hard spheres 5 Å across, and with the products' parting, by detailed balance with such a meeting (or for a single product, with its falling apart at kT/h). They're forward rates, in the limit of high pressure, with any complex in a steady state. An error of 10 kJ/mol changes one eightfold at 300 °C. The shared entropies' error can be tenfold too, and isn't in the spread."}, "known_errors": ["Against measurements on small molecules, ωB97M-V missed three of our five marks. Its reaction enthalpies are off by 7 kJ/mol on average (8%) in 27 cases with no transition metal, which passed, and by 20 (24%) in 14 with one, which missed. Its 16 rates of abstraction are off threefold on average, which passed. Its 12 other rates are off twentyfold, and their changes between like cases by 106%, which missed. The worst are its only two of transition metals: Ti(NMe2)4 with NH3 is ten million times too slow, for no known reason, and Fe(CO)4 with H2, which changes spin, 20,000 times too fast. Its 20 activation energies are off by 7 kJ/mol (42%), which missed. In that order CCSD(T), which lacks that Ti case, is off by 6%, 16%, elevenfold, eightfold and 21%. Four more cases have no calculated rate. Nearly all the rates are of silanes and germanes, and none is of Mo, W, Ru, Rh or Ir, nor of an exchange between centres, a silylation, an addition to an oxo or a transfer of O.", "In 47 random cases with a rate, most of them small, a separate search from other random starts gave one over ten times higher in 1 (2%), by 300,000 times, and over ten times lower in 2.", "DFT refines only the potential's lowest saddle for a stage, unless that fails. ", "No site's model was checked against a measurement on a surface. So a small difference between two sites may be chance."], "molecules": {"Mo(MeCp)(CO)(NO)": {"spin": "singlet", "other_spins_over_it_kJ_mol": {"triplet": {"ωB97M-V": 20.3, "PW6B95-D3(BJ)": 29.6, "PBE0-D3(BJ)": 20.4, "r²SCAN-D4": 22.7}}, "charges_e": ["Mo +0.43"], "dipole_D": 4.03, "symmetry_number": 1}, "Si(NH2)(OSiH3)3": {"spin": "singlet", "reacting_bonds": ["H–N 1.01 Å, order 0.93"], "dipole_D": 1.16, "symmetry_number": 1}, "MoH(NHSi(OSiH3)3)(MeCp)(CO)(NO)": {"spin": "singlet", "reacting_bonds": ["Mo–H 1.69 Å, order 0.77", "Mo–N 2.10 Å, order 0.78"], "charges_e": ["Mo +0.49"], "dipole_D": 5.33, "symmetry_number": 1}}, "the_parted_bond_in_the_product": "H–N 3.56 Å, order 0.00", "reaction_enthalpy_at_298_K_kJ_mol": {"ωB97M-V": -92.9, "PW6B95-D3(BJ)": -89.6, "PBE0-D3(BJ)": -89.5, "r²SCAN-D4": -98.6, "range": "9.1 kJ/mol, 10% of their mean size", "signs": "agree"}, "of_which_zero_point_kJ_mol": -0.7, "reaction_entropy_at_298_K_J_mol_K": -223.5, "ωB97M-V_reaction_free_energy_at_1_bar_kJ_mol": {"100 °C": -8.9, "200 °C": 14.2, "300 °C": 37.1, "400 °C": 60.0}, "paths": [{"whole_spin": "singlet", "tries": 360, "path": "The lowest found. A lower one may exist.", "stages": [{"saddle_between": "the reactants' complex and the product, by descents on the potential, whose saddle is like this one", "imaginary_mode_cm-1": "1207i", "enthalpy_over_the_free_reactants_at_298_K_kJ_mol": {"ωB97M-V": -15.4, "PW6B95-D3(BJ)": -23.3, "PBE0-D3(BJ)": -31.7, "r²SCAN-D4": -38.8, "range": "23.4 kJ/mol, 86% of their mean size", "signs": "agree"}, "of_which_zero_point_kJ_mol": -5.2, "entropy_at_298_K_J_mol_K": -228.9, "parting": ["H–N 1.53 Å, order 0.17"], "forming": ["Mo–H 1.72 Å, order 0.55", "Mo–N 2.17 Å, order 0.55"], "other_bonds_between_the_two": ["C–H 1.76 Å, order 0.20"], "charge_on_the_first_reactants_atoms_e": 0.2, "structure_Å": "Mo 0.00 0.00 0.00; C 3.17 0.27 1.32; H 3.56 0.09 0.31; H 3.87 0.93 1.85; H 3.14 -0.69 1.85; C 1.80 0.89 1.28; C 1.35 1.87 0.33; H 1.94 2.28 -0.49; C 0.02 2.25 0.69; H -0.59 2.99 0.16; C -0.38 1.49 1.81; H -1.34 1.54 2.32; C 0.73 0.65 2.17; H 0.72 -0.08 2.98; C -1.08 0.48 -1.55; O -1.71 0.79 -2.46; N 1.04 -1.02 -1.01; O 1.86 -1.57 -1.64; N -1.19 -1.60 0.87; H -1.48 -0.79 -0.39; H -0.83 -2.52 0.69; Si -2.31 -1.44 2.11; O -3.16 -2.82 2.27; Si -3.92 -3.65 3.46; H -5.26 -3.06 3.71; H -4.06 -5.06 3.03; H -3.13 -3.59 4.72; O -1.66 -1.08 3.57; Si -2.30 -0.33 4.89; H -2.20 1.14 4.74; H -3.73 -0.71 5.05; H -1.53 -0.76 6.08; O -3.32 -0.19 1.80; Si -4.07 0.48 0.50; H -5.49 0.73 0.84; H -3.99 -0.43 -0.67; H -3.41 1.76 0.16"}], "lowest_complexes_found": [{"what": "the reactants' complex", "enthalpy_over_the_free_reactants_at_298_K_kJ_mol": {"ωB97M-V": -168.1, "PW6B95-D3(BJ)": -166.4, "PBE0-D3(BJ)": -174.1, "r²SCAN-D4": -168.7, "range": "7.7 kJ/mol, 5% of their mean size", "signs": "agree"}, "entropy_at_298_K_J_mol_K": -223.4, "parting": ["H–N 1.01 Å, order 0.93"], "forming": ["Mo–H 4.12 Å, order 0.00", "Mo–N 4.03 Å, order 0.00"], "other_bonds_between_the_two": ["Mo–Si 2.47 Å, order 0.74", "Mo–H 1.73 Å, order 0.60"], "charge_on_the_first_reactants_atoms_e": 0.2}]}], "rates": {"°C": [100, 200, 300, 400], "log10_rate_constant_cm3_per_molecule_and_s": {"ωB97M-V": [-16.3, -16.6, -16.8, -16.9], "PW6B95-D3(BJ)": [-15.2, -15.8, -16.1, -16.3], "PBE0-D3(BJ)": [-14.0, -14.8, -15.3, -15.7], "r²SCAN-D4": [-13.0, -14.0, -14.7, -15.1], "range": [3.3, 2.6, 2.1, 1.8]}, "ωB97M-V_log10_chance_per_collision": [-6.6, -7.0, -7.2, -7.4], "ωB97M-V_limited_at_300_°C_by": "a saddle", "ωB97M-V_tunnelling_factor_at_the_highest_saddle": [1.0, 1.0, 1.0, 1.0]}, "doubts": ["Some of these results are doubtful; see the notes after them."], "notes_on_the_results": {"doubts": ["Its highest saddle lies below the free reactants in electronic energy, where transition-state theory overstates the rate. No barrier was sought on the way into the complex before it.", "At 100 °C and 1 bar a complex's free energy in ωB97M-V is 75 kJ/mol under both the free reactants' and the products'. So once collisions have cooled it the pair can be held there, and the products may come far more slowly than this rate, which counts only free reactants.", "The product's values are for its lowest isomer, whose new ligands are 139° apart. The path may end in a higher isomer that has them side by side, and no way between the two was sought."]}, "run_times": ["search over shapes, conformers and spins, with the learned potential OrbMol-v2, 2 runs (18 to 19 atoms): 65 to 96 s each on 4 vCPUs (Intel Xeon).", "ωB97X-D3(BJ) relaxations and vibrations, and single points in four functionals, in PySCF, 2 runs (18 to 19 atoms): 1,183 to 7,595 s each on 16 vCPUs (AMD EPYC).", "search over shapes, conformers and spins, with the learned potential OrbMol-v2 (37 atoms): 653 s on 16 vCPUs (AMD EPYC).", "ωB97X-D3(BJ) relaxations and vibrations, and single points in four functionals, in PySCF (37 atoms): 36,529 s on 32 vCPUs (AMD EPYC).", "search for a reaction's path, with the learned potential OrbMol-v2, 3 runs (37 atoms): 1,698 to 3,000 s each on 16 vCPUs (AMD EPYC).", "ωB97X-D3(BJ) saddle search and vibrations, and single points in four functionals, in PySCF (37 atoms): 10,728 s on 32 vCPUs (AMD EPYC).", "ωB97X-D3(BJ) relaxation of a complex, its vibrations, and single points in four functionals, in PySCF (37 atoms): 19,810 s on 32 vCPUs (Intel Xeon).", "search for forms with a further donor on the metal, with the learned potential OrbMol-v2 (37 atoms): 94 s on 8 vCPUs (Intel Xeon)."]}